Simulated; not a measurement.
{"material": "amorphous La₄₃Si₄₃Y₁₄ oxide", "family": "silicate, aluminate and oxynitride glasses", "design": {"Al": 0, "Mg": 0, "Sr": 0, "La": 43, "Y": 14, "Sc": 0, "Ta": 0, "Ti": 0, "nitrogen": 0}, "nominal_atomic_percent": {"La": 15.84, "Si": 15.84, "Y": 5.16, "O": 63.17}, "method": "One small cell of this glass, which a learned potential quenched from the melt. r²SCAN in the DFT code relaxed the atoms without spin, in a cell whose volume the potential had set, and HSE06 was run on the result. A gap lies between a cell's highest filled and lowest empty levels at Γ, so tail and defect states count. The formation energy is from the elements' crystals and O₂ and N₂ molecules, with no correction. The quench is many orders of magnitude faster than any real melt's, and the glass has no hydrogen or pores, so a deposited film may be denser or lighter. This composition may crystallise or unmix when it is really melted.", "check_against_measurements": "None of these values has been checked against measurements.", "atoms_in_the_cell": {"La": 12, "O": 48, "Si": 12, "Y": 4}, "shows_crystalline_order": false, "formation_energy_ev_per_atom": -3.428, "r2scan_gap_ev": 4.488, "hse06_gap_ev": 5.579, "relaxation": {"converged": true, "steps": 6, "energy_change_ev": -0.135, "largest_force_left_ev_per_angstrom": 0.039}, "structure_from_the_learned_potential": {"cubic_cell_side_angstrom": 10.343, "positions_angstrom": {"La": [[9.774, 4.866, 6.516], [4.394, 9.242, 1.536], [5.635, 6.503, 8.819], [2.758, 4.345, 3.608], [2.17, 9.352, 8.444], [1.034, 5.065, 9.789], [1.794, 1.357, 1.479], [7.811, 7.468, 1.864], [9.337, 4.092, 2.266], [5.074, 2.906, 0.166], [10.065, 8.991, 5.307], [3.288, 0.728, 5.3]], "O": [[8.616, 8.314, 9.905], [3.693, 5.388, 9.918], [2.065, 8.913, 5.93], [0.857, 7.534, 9.773], [1.711, 1.03, 7.088], [2.767, 6.58, 1.858], [8.608, 7.149, 5.719], [6.25, 6.166, 5.116], [9.056, 1.04, 5.112], [4.195, 5.094, 7.201], [6.801, 9.691, 1.415], [4.045, 0.981, 0.563], [4.414, 4.534, 1.887], [9.53, 1.693, 2.668], [6.249, 8.1, 6.729], [0.613, 3.409, 8.048], [9.237, 3.828, 10.3], [1.403, 3.736, 1.708], [5.262, 6.991, 0.924], [9.411, 6.176, 8.473], [0.278, 3.328, 4.458], [7.056, 8.634, 4.184], [1.181, 0.786, 4.076], [7.049, 0.159, 7.485], [6.437, 2.221, 2.225], [3.838, 2.084, 3.202], [9.823, 6.214, 1.543], [7.877, 3.965, 5.077], [6.008, 1.262, 4.56], [10.176, 8.778, 7.762], [3.246, 6.594, 5.301], [5.747, 8.989, 9.111], [1.322, 1.292, 9.573], [6.729, 4.585, 9.645], [2.139, 9.454, 0.992], [3.579, 7.452, 7.895], [3.602, 8.934, 3.82], [5.456, 3.861, 4.188], [1.572, 5.794, 7.219], [1.22, 7.544, 3.97], [3.092, 2.937, 8.408], [3.158, 3.206, 5.724], [5.375, 2.744, 7.23], [7.306, 2.061, 9.785], [4.353, 10.07, 7.137], [9.381, 9.023, 2.743], [7.368, 5.359, 2.897], [8.261, 3.469, 7.761]], "Si": [[2.609, 7.994, 4.687], [6.761, 4.851, 4.307], [1.596, 2.163, 8.232], [7.956, 3.518, 9.356], [5.429, 2.362, 3.473], [3.059, 6.279, 6.932], [5.776, 9.476, 7.533], [4.022, 5.893, 1.093], [9.781, 7.689, 8.922], [10.231, 1.762, 4.179], [7.068, 7.559, 5.39], [3.965, 3.465, 7.088]], "Y": [[0.868, 7.888, 1.799], [7.717, 0.313, 3.142], [7.493, 10.221, 9.746], [7.226, 2.096, 6.373]]}}, "structure_relaxed_by_dft": {"cubic_cell_side_angstrom": 10.343, "positions_angstrom": {"La": [[9.754, 4.872, 6.505], [4.421, 9.244, 1.489], [5.631, 6.468, 8.796], [2.76, 4.382, 3.573], [2.142, 9.362, 8.509], [1.035, 5.03, 9.829], [1.803, 1.333, 1.486], [7.833, 7.462, 1.877], [9.268, 4.053, 2.264], [5.074, 2.91, 0.125], [10.07, 9.025, 5.335], [3.272, 0.727, 5.303]], "O": [[8.637, 8.287, 9.931], [3.756, 5.323, 9.927], [2.063, 8.919, 5.93], [0.863, 7.488, 9.781], [1.689, 1.009, 7.102], [2.79, 6.546, 1.829], [8.612, 7.156, 5.7], [6.253, 6.172, 5.131], [9.045, 1.05, 5.107], [4.159, 5.108, 7.204], [6.837, 9.711, 1.395], [4.051, 0.984, 0.587], [4.456, 4.544, 1.909], [9.516, 1.685, 2.669], [6.267, 8.101, 6.75], [0.609, 3.423, 8.001], [9.282, 3.788, 10.283], [1.439, 3.719, 1.679], [5.283, 6.981, 0.883], [9.392, 6.168, 8.473], [0.258, 3.333, 4.443], [7.045, 8.651, 4.197], [1.163, 0.783, 4.076], [7.052, 0.154, 7.494], [6.434, 2.259, 2.253], [3.817, 2.112, 3.198], [9.831, 6.197, 1.561], [7.862, 3.955, 5.059], [5.962, 1.283, 4.572], [10.168, 8.783, 7.805], [3.307, 6.645, 5.287], [5.751, 8.989, 9.123], [1.277, 1.34, 9.583], [6.78, 4.585, 9.67], [2.166, 9.414, 0.889], [3.557, 7.45, 7.92], [3.538, 8.959, 3.764], [5.427, 3.877, 4.219], [1.546, 5.841, 7.111], [1.212, 7.523, 3.992], [3.08, 2.927, 8.423], [3.146, 3.164, 5.749], [5.385, 2.81, 7.296], [7.331, 2.046, 9.785], [4.374, 10.092, 7.133], [9.403, 9.003, 2.759], [7.345, 5.356, 2.903], [8.27, 3.457, 7.757]], "Si": [[2.6, 8.01, 4.68], [6.742, 4.855, 4.313], [1.575, 2.169, 8.22], [7.985, 3.505, 9.358], [5.408, 2.39, 3.484], [3.047, 6.306, 6.904], [5.775, 9.478, 7.545], [4.064, 5.876, 1.086], [9.792, 7.662, 8.938], [10.221, 1.768, 4.176], [7.067, 7.568, 5.395], [3.949, 3.475, 7.105]], "Y": [[0.881, 7.879, 1.81], [7.711, 0.331, 3.143], [7.549, 10.197, 9.729], [7.197, 2.109, 6.381]]}}, "run_times": ["a learned potential's quench at 7 K/ps in LAMMPS, 4 melts to a run, 4 runs (399 to 402 atoms): 3,776 to 4,714 s each on 4 vCPUs (AMD EPYC).", "a learned potential's quench of 6 small cells in LAMMPS (79 atoms): 317 s on 4 vCPUs (AMD EPYC).", "r²SCAN relaxation, 6 runs (76 to 79 atoms): 35 to 149 s each on 16 vCPUs (AMD EPYC, Intel Xeon).", "r²SCAN single point, 6 runs (76 to 79 atoms): 7 to 12 s each on 16 vCPUs (AMD EPYC, Intel Xeon).", "HSE06 single point, 6 runs (76 to 79 atoms): 18 to 42 s each on 16 vCPUs (AMD EPYC, Intel Xeon)."]}